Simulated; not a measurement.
{"formula": "La5ZnSn3", "space_group": "P6_3/mcm", "property": "magnetic ground state among collinear orders", "method": {"name": "r²SCAN", "program": "dft", "known_error": "On metals with no moment on V to Ni or in an f shell in our tests, it told rightly whether a magnet has a net moment or is an antiferromagnet in 4 of 7, gave moments to 7 of 18 that have no magnetic order, and made weak magnets' moments several times too large. Its competing phases and elements may have used any of our builds. Put on one zero, their energies agreed within 0.13 meV per atom in nine of ten, but about one magnetic run in fifty ended in another state."}, "notes": ["The moments are spins alone, and a site's is that within a sphere whose radius is about 0.4 of its atom's shortest bond.", "A label such as La1 counts that element's sites, in the structure's order.", "The values with spin–orbit coupling rest on a further run, with no atom moved and the spins started along c. All the others leave it out.", "The polarisation is averaged over about 0.1 eV.", "r²SCAN can give a metal moments that are too large, or that the real one lacks, and can choose the wrong order."], "caution": "Some of these results are doubtful; see the notes after them.", "structure": {"cell": {"a": 9.753, "c": 6.897}, "sites": [["La", "4d", "1/3", "2/3", 0], ["La", "6g", 0.2753, 0, 0.25], ["Zn", "2b", 0, 0, 0], ["Sn", "6g", 0.6258, 0, 0.25]], "relaxed_in": "r²SCAN", "starting_structure": "a guess, made by putting other elements into another crystal's structure, and relaxing or resizing it with learned potentials"}, "values": {"magnetic_order": "ferromagnetic", "kind_of_order_is_decided_in_this_method": true, "net_moment_μB_per_formula_unit": 2.47, "magnetisation_T": 0.1, "site_moments_μB": {"La1": 0.4, "La2": 0.14, "Zn": 0.07, "Sn": -0.06}, "spin_polarisation_at_fermi_level_percent": 51, "with_spin_orbit": {"sizes_of_spin_moments_μB": {"La": {"from": 0.13, "to": 0.39}}, "net_spin_moment_μB_per_formula_unit": 2.35}, "without_it_on_the_same_k_points": {"sizes_of_spin_moments_μB": {"La": {"from": 0.13, "to": 0.39}}, "net_spin_moment_μB_per_formula_unit": 2.35}, "list_of_orders": [{"order": "parallel spins", "energy_meV_per_magnetic_atom": 0}, {"order": "spins opposed in none of the La1–La1 pairs at 3.45 Å and 1/3 at 5.63 Å", "energy_meV_per_magnetic_atom": 23}, {"order": "spins opposed in none of the La1–La1 pairs at 3.45 Å and 2/3 at 5.63 Å (0.3 μB on La)", "energy_meV_per_magnetic_atom": 38}, {"order": "spins opposed in half of the La1–La1 pairs at 3.45 Å and none at 5.63 Å (0.2 μB on La)", "energy_meV_per_magnetic_atom": 41}]}, "ground_state": {"method": "r²SCAN", "program": "dft", "energy_above_hull_meV_per_atom": 38}, "notes_on_the_results": {"notes": ["By their coarse meshes of k-points, the list's energies can be several meV off.", "This is the lowest state found from 13 collinear starts. The list's distances and energies, per magnetic atom, are from rougher runs with fewer k-points, on the structure relaxed from parallel spins. With the two compared states relaxed and with the full k-points, the best other state lies 21 meV per magnetic atom higher. The list leaves out further states, from +48 up. The atoms that count as magnetic here are 2/5 of the La."]}}